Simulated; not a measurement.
{"formula": "FrLaHgTe3", "space_group": "Cmcm", "property": "Bader charges", "method": {"name": "r²SCAN+rVV10, with Bader's analysis of the density", "program": "our DFT code", "known_error": "In our tests on over 100 crystals, our DFT code's and VASP's mean charges of an element differed by 0.01 e in the median, and by about 0.3 e at most, in perchlorates, where our DFT code's match a calculation with all the electrons."}, "notes": ["Sites are numbered by element in the order of the structure's list, and are given only where an element's atoms differ by 0.05 e or more.", "A Bader charge is not an oxidation state: in a salt it's usually smaller, and in an alloy it also counts how the atoms share the space.", "Our own script averages the atoms' charges, and gives any maximum of the density on a bond between two like atoms of a non-metal or metalloid to those atoms.", "The values leave out spin–orbit coupling.", "The remaining notes are on the crystal's structure and ground state.", "Nearly all the compounds of Fr from which the hull is built are copies of like elements' compounds, so a missing competing phase is likelier than usual.", "The gap in r²SCAN+rVV10 is typically 20 to 30% too narrow, by our tests.", "With spin–orbit coupling a gap in r²SCAN+rVV10 is usually too narrow, so it needn't be nearer the real one than the gap without."], "values": {"mean_charges_e": {"Fr": 0.79, "La": 1.75, "Hg": 0.03, "Te": -0.86}, "charges_of_unlike_sites_e": {"Te1": -0.8, "Te2": -0.89}, "mean_basin_volumes_Å3": {"Fr": 44.2, "Hg": 27.7, "La": 23.3, "Te": 47.9}}, "structure": {"cell": {"a": 4.647, "b": 16.969, "c": 12.119}, "sites": [["Fr", "4c", 0, 0.2532, 0.25], ["Hg", "4c", 0, 0.543, 0.25], ["La", "4a", 0, 0, 0], ["Te", "4c", 0, 0.9364, 0.25], ["Te", "8f", 0, 0.3719, 0.5515]], "relaxed_in": "r²SCAN+rVV10", "starting_structure": "a guess, made by putting other elements into a structure that a learned potential had relaxed, and scaling its cell"}, "ground_state": {"method": "r²SCAN+rVV10", "program": "our DFT code", "energy_above_hull_meV_per_atom": 0, "magnetic_order": "none"}, "run_times": {"this_property": ["Our DFT code, r²SCAN+rVV10 single point with Bader charges (12 atoms, 96 k-points): 2.0 min on 4 vCPUs (Intel Xeon)."]}}